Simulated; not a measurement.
{"formula": "Cs2Na(NH2)3", "space_group": "P4_2/m", "property": "band gap", "method": {"name": "HSE06, without phonons or spin–orbit coupling, but for the values that name the coupling", "program": "dft", "known_error": "In our tests on 150 semiconductors to which it gave 1 to 4 eV, HSE06 missed the measured gap by 0.3 eV on average, and was up to about 1 eV too narrow in ionic ones."}, "structure": {"cell": {"a": 7.708, "c": 13.255}, "sites": [["Cs", "2a", 0, 0, 0], ["Cs", "2f", 0.5, 0.5, 0.25], ["Cs", "4i", 0, 0.5, 0.1564], ["Na", "4j", 0.3682, 0.3398, 0], ["N", "4j", 0.2989, 0.6469, 0], ["N", "8k", 0.1961, 0.7221, 0.3491], ["H", "8k", 0.0817, 0.6615, 0.3669], ["H", "8k", 0.1567, 0.8125, 0.2974], ["H", "8k", 0.2698, 0.3089, 0.44]], "relaxed_in": "r²SCAN", "starting_structure": "a guess, made by putting other elements into another crystal's structure, and relaxing or resizing it with learned potentials"}, "values": {"band_gap_eV": 3.06, "gap_type": "indirect", "valence_top_at": "R", "conduction_bottom_at": "Γ", "least_direct_gap_eV": 3.17, "least_direct_gap_at": "Γ", "band_gap_with_spin_orbit_eV": 3.06}, "ground_state": {"method": "r²SCAN", "program": "dft", "energy_above_hull_meV_per_atom": 0, "band_gap_eV": 2.21, "magnetic_order": "none"}, "notes_on_the_results": {"notes": ["Spin–orbit coupling doesn't change the gap in r²SCAN on this structure, and so is taken not to change HSE06's."]}, "run_times": {"this_property": ["HSE06 single point with band energies (48 atoms, 18 k-points, bands at 4 k-points): 35 s on 32 vCPUs (Intel Xeon).", "r²SCAN+SOC single point with band energies (48 atoms, 18 k-points, with a search for the band edges over many further k-points): 14 s on 16 vCPUs (AMD EPYC).", "Together these used 22 vCPU-minutes.", "Of these, the runs added for a study of the band edges with spin–orbit coupling (methods run: r²SCAN+SOC) used 3.7 vCPU-minutes.", "A calculation may also rest on runs that weren't added for it."]}}